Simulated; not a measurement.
{"formula": "Fr5OsO6", "space_group": "C2/m", "property": "effective masses", "method": {"name": "r²SCAN without spin–orbit coupling or phonons, as the bare bands' conductivity masses, averaged over each edge's carriers at 300 K", "program": "The DFT code and BoltzTraP2 26.3.1"}, "notes": ["A carrier's mass is the harmonic mean over directions.", "The distance to the next band is the least at one k-point, among the states within 0.1 eV of the edge.", "The masses are averaged over magnetic domains.", "A density-of-states mass is that of one band with both spins which would hold as many carriers.", "Spin–orbit coupling on its heavy atoms can change the masses markedly.", "The moments are held in their order, which a real crystal may have lost at 300 K. Another order, even of nearly the same energy, can halve or double a heavy mass.", "Coordinates of k are in the reciprocal axes of the conventional cell.", "The remaining notes are on the crystal's structure and ground state.", "Nearly all the compounds of Fr from which the hull is built are copies of like elements' compounds, so a missing competing phase is likelier than usual.", "The magnetic orders were compared without spin–orbit coupling, which is strong on Os, and can change which is lowest.", "r²SCAN can choose the wrong magnetic order, or give one to a crystal that really has none."], "caution": "Some of these results are doubtful; see the notes after them.", "values": {"electron_mass_mₑ": 1.9, "electron_masses_by_direction_mₑ": {"along [101]": 0.94, "along b": 3.6, "at 2° from [10−1]": 4.5}, "electron_density_of_states_mass_mₑ": 1.8, "effective_density_of_conduction_states_at_300_K_per_cm3": 6.3e+19, "conduction_bottom_at": "near k = (0.24, 0.94, −0.23)", "distance_to_the_next_conduction_band_of_its_spin_eV": 0.05, "distance_to_the_conduction_bottom_of_the_other_spin_eV": 0.16, "hole_mass_mₑ": 5.3, "hole_masses_by_direction_mₑ": {"normal to the bc plane": 4.0, "along c": 5.3, "along b": 7.6}, "hole_density_of_states_mass_mₑ": 5.8, "effective_density_of_valence_states_at_300_K_per_cm3": 3.5e+20, "valence_top_at": "zone-boundary point k = (0.5, 0.5, 0)", "distance_to_the_next_valence_band_of_its_spin_eV": 1.68, "distance_to_the_valence_top_of_the_other_spin_eV": 1.49}, "structure": {"cell": {"a": 7.086, "b": 12.4, "c": 6.827, "beta": 109.81}, "sites": [["Fr", "2a", 0, 0, 0], ["Fr", "4g", 0, 0.34, 0], ["Fr", "4h", 0, 0.1679, 0.5], ["Os", "2d", 0, 0.5, 0.5], ["O", "4i", 0.3376, 0, 0.6796], ["O", "8j", 0.1666, 0.3922, 0.6692]], "relaxed_in": "r²SCAN", "starting_structure": "a guess, made by putting other elements into another crystal's structure, with its cell estimated from like compounds, by learned potentials and a fit to DFT's volumes"}, "ground_state": {"method": "r²SCAN", "program": "dft", "energy_above_hull_meV_per_atom": 11, "magnetic_order": "ferromagnetic"}, "notes_on_the_results": {"notes": ["HSE06 puts the conduction bottom at zone-boundary point k = (0, 1, 0), so the electrons' masses may differ from these.", "The gap of these bands, 0.13 eV, is well under HSE06's, 1.23, but HSE06 can overstate the gaps of such compounds, so either may be the nearer.", "The real crystal may be a metal, without these band edges.", "The remaining notes are on the crystal's structure and ground state.", "A distortion to a lower symmetry strains the crystal by up to 0.6% and shifts atoms by up to 0.02 Å, which is averaged out in the structure that is given.", "Without a U, the gap in r²SCAN of a compound with moments on an open d shell can be several times too narrow."], "on_the_method": {"known_error": "We have no test on magnets or on bands as narrow as its holes', whose masses depend strongly on the functional, and whose real carriers often hop as small polarons."}}, "run_times": {"this_property": ["r²SCAN single point with band energies, 6 runs (12 atoms, 150 k-points, spin-polarised): from 40 s (bands at 2 k-points) to 2.3 min (bands at 320 k-points) on 16 vCPUs (Intel Xeon), summing to 9.7 min.", "BoltzTraP2, band interpolation and Boltzmann transport (12 atoms, 5 bands, 624 irreducible k-points): 5 s on 4 vCPUs (AMD EPYC).", "Together these used 2.6 vCPU-hours."]}}